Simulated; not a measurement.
{"formula": "SrLa4Te5", "space_group": "C2/m", "property": "orbital make-up of the electronic states", "method": {"name": "r²SCAN+rVV10, with Löwdin's projections of the states", "program": "our DFT code", "known_error": "In our tests on 61 crystals, our DFT code and VASP agreed within 0.05 eV on a centre and 1 point on a share nine times in ten, but another choice of orbitals often changes a share by 10 to 60% of itself, and typically moves a centre by 0.1 eV, or by 0.3 for an early metal's d and 0.7 for a metal's p."}, "notes": ["Our DFT code projects the states on free atoms' orbitals, made orthogonal by Löwdin's method, and our own script averages over energy, so counts and shares are approximate.", "A shell's centre is the mean energy of the middle 80% of its filled states, over all its element's atoms, and its marks are the means around their 10% and 90% points. Its count includes its share of the bonds, so a formally empty shell has one too.", "Energies are from the Fermi level, and states are counted down to −12 eV, or −17 for La 5d, Te 5s and Te 5p. A shell may have gaps between its marks, so its centre is a mean and needn't be a level. Weight in a distant band can pull a mark far out, and the centre too.", "Densities of states are of both spins, and are converged to about 5%, except beside narrow peaks and in dips. Those at the Fermi level are averaged over about 0.1 eV, so beside a steep edge they take in its tail.", "The rest of the states lies in shells that aren't named, such as most elements' outer s, or in no orbital, as between the atoms. Most metals' empty p shells aren't projected on, so their neighbours' counts and shares take in part of that weight.", "The empty d shell of Sr is projected on for the shares, and not for the counts.", "The d shells of Sr and La are wide enough to take in part of the neighbours' states, so their weight in the filled states and at the Fermi level can be too high.", "The f shell of La is empty in the free atom, so its count is mixed in from other states, and its weight in the filled states and at the Fermi level depends much on the projection.", "These states are calculated without spin–orbit coupling, which would split Te 5p."], "structure": {"cell": {"a": 15.25, "b": 4.578, "c": 11.275, "beta": 119.58}, "sites": [["Sr", "2a", 0, 0, 0], ["La", "4i", 0.1974, 0, 0.791], ["La", "4i", 0.4022, 0, 0.5968], ["Te", "2c", 0, 0, 0.5], ["Te", "4i", 0.1977, 0, 0.3012], ["Te", "4i", 0.3963, 0, 0.098]], "relaxed_in": "r²SCAN+rVV10", "starting_structure": "a guess, made by putting other elements into a known structure and scaling its cell"}, "values": {"filled_shells": {"La 5d": {"electrons_per_atom": 2.2, "centre_eV": null, "lower_mark_eV": null, "upper_mark_eV": -0.3}, "La 4f": {"electrons_per_atom": 0.2, "centre_eV": -2.08, "lower_mark_eV": -4.2, "upper_mark_eV": -0.1}, "Te 5s": {"electrons_per_atom": 1.6, "centre_eV": -12.21, "lower_mark_eV": -12.5, "upper_mark_eV": -12.0}, "Te 5p": {"electrons_per_atom": 4.6, "centre_eV": -3.93, "lower_mark_eV": -4.9, "upper_mark_eV": -3.2}}, "states_at_the_fermi_level_per_eV_per_atom": 0.55, "mean_states_per_eV_per_atom_in_ranges_from_the_fermi_level": {"−1.5 to 0 eV": 0.27, "−0.3 to 0 eV": 0.47, "0 to 0.3 eV": 0.66, "0 to 1.5 eV": 3.09}, "shares_at_the_fermi_level_percent": {"La 5d": 68, "La 4f": 15, "Te 5p": 5, "Sr 4d": 5, "the rest": 6}, "states_at_the_fermi_level_per_eV_per_atom_of_its_element": {"Sr 4d": 0.29, "La 5d": 0.93, "La 4f": 0.21, "Te 5s": 0.003, "Te 5p": 0.06}}, "ground_state": {"method": "r²SCAN+rVV10", "program": "our DFT code", "energy_above_hull_meV_per_atom": 18, "magnetic_order": "none"}, "notes_on_the_results": {"notes": ["Part of La 5d lies far down, among the s bands, which pull its lower mark down to −8.4 eV, and can pull its centre too, which comes out at −3.01 eV, so neither is given as a value.", "Within 1.5 eV of the Fermi level the density of states, per eV and atom and averaged over about 0.1 eV, is highest (10.66) at +1.40 eV. Unaveraged, it is under 0.002, as in a gap or a very light band, from about −2.58 to −1.43 eV."]}, "run_times": {"this_property": ["Our DFT code, r²SCAN+rVV10 single point with density of states, 2 runs (10 atoms, 9×9×9 k-mesh, 16×16×16 k-mesh for the density of states): 10 to 15 min each on 16 vCPUs (AMD EPYC).", "Of these, the runs added for the analysis of the shells (methods run: r²SCAN+rVV10) used 4.0 vCPU-hours.", "Of these, the runs added for the analysis of the Fermi level (methods run: r²SCAN+rVV10) used 2.7 vCPU-hours.", "A calculation may also rest on runs that weren't added for it."]}}